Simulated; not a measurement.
{"property": "how strain changes a point defect's energies", "host": "α-quartz", "formula": "SiO2", "defect": "S on a site of O paired with Zr on a site of Si", "symbol": "S_O–Zr_Si", "method": "Plane-wave PAW DFT, in a supercell of 144 sites with one k-point away from Γ, Gaussian smearing of 0.01 eV and no symmetry, at 0 K and without vibrations, dispersion or spin–orbit coupling. Each charge starts from its own lowest site, structure and spin, which a search of many sites, rebonded shapes and random moves had found in r²SCAN and HSE06, without strain and with an older build. HSE06 relaxed the atoms to 0.005 eV/Å without strain, and to 0.01 at each strain of the series. DD-r²SCAN and r²SCAN each moved the atoms again, without strain. Each method has its own lattice and elastic constants, and its cutoff's middle is 510 eV in HSE06, 570 eV in DD-r²SCAN and 570 eV in r²SCAN. DD-r²SCAN is a dielectric-dependent global hybrid on r²SCAN, whose 41.7% of exact exchange is the inverse of r²SCAN's optical permittivity. G₀W₀ gives only the slope of the host's gap, on r²SCAN's orbitals and lattice and among 4×4×2 k-points, and warned that its gap or screening isn't converged. Each relaxed cell was searched for lower electronic states, with an open shell's net spin held. A strained one starts from the unstrained structure and magnetic order, so another form may come lower under strain. Dipoles come from the stress less the perfect supercell's, averaged over the defect's own symmetry. Charged formation energies have Kumagai and Oba's correction, with r²SCAN's static permittivity and its slope in the strain. Their dipoles take the band edge's own slope, in place of the program's estimated offset.", "known_error": "Against measurements, and as a share of their mean size, HSE06 missed the volumes of 12 dopants in Si, Ge, GaAs and diamond by 20% on average, the pressure shifts of 16 levels in Si, Ge, GaAs and InP by 19%, and the traceless dipoles of 6 defects in Si and diamond by 26%, with every clear sign right. Most of those levels' shifts are largely the band's own. No other host was checked, and so no oxide or nitride.", "definitions": "Strain and stress are positive in tension. The conventional cell's a lies along x and its b in the plane of x and y, and tensors are listed as xx, yy, zz, yz, xz and xy. The elastic dipole is minus the formation energy's slope in the strain, with the atoms' chemical potentials fixed. The relaxation volume is that energy's slope in the pressure, where 1 Å³ is 6.24 meV/GPa. It's the crystal's change of volume at a fixed number of sites. An atom's listed neighbours are only its nearest, and may leave out bonds that are over about a tenth longer. A charged defect's values depend on where its electrons go, and have the Fermi level tied to the valence band's top unless they name the conduction band. Where a strain splits either edge, dipoles and slopes take its mean, while the series takes the highest valence state and the lowest conduction one. Under biaxial strain the crystal is a film on the named plane with a free face, and under uniaxial stress a bar along the named direction with free sides, both by linear elasticity. Slopes are for the printed orientation under each equivalent plane or direction. The series takes at each sign the one that lowers the energy most, as if the defect could turn. Each charge is oriented and turned by itself, so the difference of two charges' printed slopes needn't be a level's. The values hold only for the printed form and its copies under the host's symmetry. Any form on an unlike site or along an unlike bond wasn't strained, though it can lie close in energy and have slopes of the other sign.", "notes": ["In this host relaxation volumes, and the slopes that follow from them, can depend on the supercell's size. In r²SCAN a larger supercell changed 5 of 14 tested states' relaxation volumes in this host by 12 to 26%.", "A charged state's volume from the pressure series' energies is rough in this host. A level that involves a strongly relaxed state can depend on the cell. ", "By the search it can also take the charge -2, -1 and +3, at which it wasn't strained.", "All the methods share a supercell and k-point that needn't have the host's symmetry. Where an unpaired electron has nearly equal orbitals to choose from, that can pick one or turn the dipole.", "In HSE06 even the far atoms around the charge +2 moved by a mean 0.12 Å, so its dipole probably depends on the supercell."], "host_crystal": {"space_group": "P3_221", "a_b_c_Å": {"HSE06": [4.982, 4.982, 5.467], "DD-r²SCAN": [4.904, 4.904, 5.392], "r²SCAN": [4.919, 4.919, 5.416]}, "volume_per_atom_Å3": {"HSE06": 13.06, "DD-r²SCAN": 12.48, "r²SCAN": 12.61}, "bulk_modulus_GPa": {"HSE06": 32, "DD-r²SCAN": 36, "r²SCAN": 38}, "elastic_constants_in_HSE06_GPa": {"C11": 87, "C12": -3, "C13": 7, "C14": 20, "C24": -20, "C33": 94, "C44": 55, "C56": 20, "C66": 45}, "band_gap_eV": {"HSE06": 7.7, "DD-r²SCAN": 10.63, "r²SCAN": 6.61}, "gap_under_pressure_meV_per_GPa": {"HSE06": 105.0, "DD-r²SCAN": 129.0, "r²SCAN": 93.1, "G₀W₀": 77.2}, "dipole_to_add_per_unit_charge_for_the_conduction_band_in_HSE06_eV": [3.5, 3.5, 3.0, 0.0, 0.0, 0.0]}, "states": [{"charge": 2, "net_spin_μB": 0, "structure_in_HSE06": {"point_group_within_0.1_Å": "1", "in_words": "One Zr lies between the sites, with 2 O at 1.87 to 1.91 Å, 3 O at 2.14 to 2.34 Å and 1 O at 2.61 Å. One S lies between the sites, with 1 O at 1.76 Å and 1 Si at 2.17 Å. One O has 1 Si at 1.72 Å, 1 S at 1.76 Å and 1 Zr at 2.14 Å, and lies 0.57 Å from a site of O, which in the perfect crystal has 2 neighbours at a mean 1.61 Å. A site of O, which in the perfect crystal has 2 neighbours at a mean 1.61 Å, is empty, with 1 Si at 1.84 Å from its middle. A site of Si, which in the perfect crystal has 4 neighbours at a mean 1.61 Å, is empty, with 1 O at 1.62 Å and 1 O at 1.95 Å from its middle. A site of O, which in the perfect crystal has 2 neighbours at a mean 1.61 Å, is empty, with 1 Si at 1.87 Å from its middle. In all, the count of empty sites is 3, and that of guests and atoms off their own sites 4. The host's other largest moves are O by 0.62 Å, O by 0.54 Å, O by 0.51 Å and O by 0.42 Å.", "nearest_atoms_Å": ["O -0.80 1.31 0.00", "Zr 1.28 1.10 -0.48", "O 0.86 -0.59 -1.25", "S -1.18 -0.30 0.61", "Si 1.50 -2.06 -1.63", "Si -1.52 2.21 -1.27", "O 1.97 0.51 1.15", "Si -2.60 0.11 2.20", "O 2.94 0.95 -1.99", "O 2.77 2.90 -0.54", "O -0.10 2.76 -1.96", "O 2.58 -1.61 -2.77", "O -3.79 0.81 1.39", "O -0.90 4.33 -4.06"]}, "Bader_charges_and_volumes_in_HSE06": "Zr +2.70 e and 11.3 Å³; S -0.12 e and 26.3 Å³; O -1.37 e and 13.7 Å³; the perfect host's O -1.68 e and 18.2 Å³; the perfect host's Si +3.35 e and 2.7 Å³", "elastic_dipole_eV": {"HSE06": [18.4, -9.3, -2.5, 7.4, 1.3, -2.1], "DD-r²SCAN": [20.1, -8.7, -1.2, 7.8, 0.4, -2.0], "r²SCAN": [19.4, -6.8, 0.3, 7.0, 0.0, -2.1]}, "relaxation_volume_Å3": {"HSE06": 12.5, "DD-r²SCAN": 16.5, "r²SCAN": 19.6}, "relaxation_volume_with_the_Fermi_level_at_the_conduction_band_Å3": {"HSE06": 46.2, "DD-r²SCAN": 57.9, "r²SCAN": 49.4}, "slopes_of_the_formation_energy": {"meV_per_%_of_biaxial_strain": {"(0 0 1)": {"HSE06": -94, "DD-r²SCAN": -115, "r²SCAN": -125}}, "meV_per_%_of_strain_under_uniaxial_stress": {"[1 0 0]": {"HSE06": -162, "DD-r²SCAN": -182, "r²SCAN": -180}, "[1 1 0]": {"HSE06": 37, "DD-r²SCAN": 38, "r²SCAN": 32}, "[0 1 0]": {"HSE06": -10, "DD-r²SCAN": -4, "r²SCAN": -9}}}}, {"charge": 1, "net_spin_μB": 1, "structure_in_HSE06": {"point_group_within_0.04_Å": "1", "in_words": "One S has 1 Si at 2.14 Å and 1 Zr at 2.79 Å, and lies 0.46 Å from a site of O, which in the perfect crystal has 2 neighbours at a mean 1.61 Å. One Zr lies between the sites, with 3 O at 1.90 to 1.94 Å, 1 O at 2.34 Å and 1 O at 2.56 Å. A site of Si, which in the perfect crystal has 4 neighbours at a mean 1.61 Å, is empty, with 1 S at 1.48 Å, 1 O at 1.89 Å and 2 O at 2.17 to 2.19 Å from its middle. The host's other largest moves are O by 0.60 Å, O by 0.58 Å, O by 0.57 Å and O by 0.48 Å. The largest moments, in μB, are 0.83 on S.", "nearest_atoms_Å": ["S 1.05 -0.26 0.95", "Zr -1.04 0.41 -0.76", "O -1.36 1.41 0.83", "O 0.62 0.84 -1.64", "O -1.42 -1.46 -0.87", "Si 1.48 -2.19 1.76", "O -1.91 1.88 -2.37", "O -3.58 0.69 -1.02"]}, "Bader_charges_and_volumes_in_HSE06": "S -0.68 e and 29.8 Å³; Zr +2.68 e and 11.5 Å³", "elastic_dipole_eV": {"HSE06": [-2.3, 11.7, 4.7, 3.2, -1.0, -0.7], "DD-r²SCAN": [-1.1, 13.6, 6.1, 3.1, -0.5, -1.3], "r²SCAN": [-0.5, 13.1, 6.2, 3.3, -0.6, -1.0]}, "relaxation_volume_Å3": {"HSE06": 23.6, "DD-r²SCAN": 27.6, "r²SCAN": 26.2}, "relaxation_volume_with_the_Fermi_level_at_the_conduction_band_Å3": {"HSE06": 40.4, "DD-r²SCAN": 48.3, "r²SCAN": 41.1}, "slopes_of_the_formation_energy": {"meV_per_%_of_biaxial_strain": {"(0 0 1)": {"HSE06": -87, "DD-r²SCAN": -115, "r²SCAN": -111}}, "meV_per_%_of_strain_under_uniaxial_stress": {"[1 0 0]": {"HSE06": 43, "DD-r²SCAN": 48, "r²SCAN": 45}, "[1 1 0]": {"HSE06": -81, "DD-r²SCAN": -86, "r²SCAN": -84}, "[0 1 0]": {"HSE06": -88, "DD-r²SCAN": -109, "r²SCAN": -100}}}}, {"charge": 0, "net_spin_μB": 0, "structure_in_HSE06": {"point_group_within_0.1_Å": "1", "in_words": "One S has 1 Si at 2.06 Å and 1 Zr at 2.40 Å, and lies 0.69 Å from a site of O, which in the perfect crystal has 2 neighbours at a mean 1.61 Å. One Zr has 3 O at 1.92 Å and 1 S at 2.40 Å, and lies 0.37 Å from a site of Si, which in the perfect crystal has 4 neighbours at a mean 1.61 Å. The host's other largest moves are O by 0.70 Å, O by 0.53 Å, O by 0.51 Å and O by 0.50 Å.", "nearest_atoms_Å": ["S 0.88 -0.16 0.83", "Zr -0.87 0.23 -0.77", "O -1.84 1.60 0.16", "O 0.24 0.94 -2.16", "O -1.88 -1.29 -1.35", "Si 0.98 -2.17 1.30", "O 2.42 -2.33 1.98", "O 3.25 -3.57 4.07"]}, "Bader_charges_and_volumes_in_HSE06": "S -1.29 e and 31.1 Å³; Zr +2.58 e and 12.6 Å³", "elastic_dipole_eV": {"HSE06": [2.8, 15.7, 8.4, 0.7, -1.1, -0.7], "DD-r²SCAN": [2.4, 17.1, 8.9, 1.2, -0.6, -0.5], "r²SCAN": [2.7, 17.0, 9.2, 1.4, -0.4, -0.4]}, "relaxation_volume_Å3": {"HSE06": 45.3, "DD-r²SCAN": 42.5, "r²SCAN": 40.6}, "slopes_of_the_formation_energy": {"meV_per_%_of_biaxial_strain": {"(0 0 1)": {"HSE06": -173, "DD-r²SCAN": -182, "r²SCAN": -176}}, "meV_per_%_of_strain_under_uniaxial_stress": {"[1 0 0]": {"HSE06": -13, "DD-r²SCAN": 12, "r²SCAN": 15}, "[1 1 0]": {"HSE06": -115, "DD-r²SCAN": -120, "r²SCAN": -114}, "[0 1 0]": {"HSE06": -121, "DD-r²SCAN": -125, "r²SCAN": -120}}}}], "levels": [{"transition": "(+2/+1)", "above_the_valence_band_eV": {"HSE06": 1.48, "DD-r²SCAN": 3.03, "r²SCAN": 0.57}, "growth_of_its_distance_from_the_valence_band_meV_per_GPa": {"HSE06": 69, "DD-r²SCAN": 69, "r²SCAN": 41}, "growth_of_its_distance_from_the_conduction_band_meV_per_GPa": {"HSE06": 36, "DD-r²SCAN": 60, "r²SCAN": 52}}, {"transition": "(+1/0)", "above_the_valence_band_eV": {"HSE06": 2.12, "DD-r²SCAN": 4.03, "r²SCAN": 1.44}, "growth_of_its_distance_from_the_valence_band_meV_per_GPa": {"HSE06": 136, "DD-r²SCAN": 93, "r²SCAN": 90}, "growth_of_its_distance_from_the_conduction_band_meV_per_GPa": {"HSE06": -30, "DD-r²SCAN": 36, "r²SCAN": 3}}], "agreement_of_the_methods": "Each of the defect's volumes and slopes has 3 methods. Of the 21 that aren't close to zero, they differ on the sign of 2 (the uniaxial slope for the charge 0 on [1 0 0] and the shift of (+1/0) from the conduction band), and their range is a median 20% of the largest size. They agree on the order of the charges' volumes.", "series_in_HSE06": {"hydrostatic_pressure": {"volume_change_%": [-1.5, 0.0, 1.5], "pressure_GPa": [0.52, 0.0, -0.45], "band_gap_eV": [7.754, 7.702, 7.649], "charge_+2": {"change_in_formation_energy_meV": [42, 0, -22], "the_same_at_the_conduction_band_meV": [145, 0, -129], "mean_distance_from_Zr_to_its_2_nearest_O_Å": [1.89, 1.89, 1.889], "mean_distance_from_S_to_its_1_nearest_O_Å": [1.76, 1.761, 1.762]}, "charge_+1": {"change_in_formation_energy_meV": [76, 0, -62], "the_same_at_the_conduction_band_meV": [128, 0, -115], "mean_distance_from_S_to_its_1_nearest_Si_Å": [2.136, 2.139, 2.142], "mean_distance_from_Zr_to_its_3_nearest_O_Å": [1.915, 1.915, 1.916]}, "charge_0": {"change_in_formation_energy_meV": [136, 0, -133], "mean_distance_from_S_to_its_1_nearest_Si_Å": [2.057, 2.061, 2.065], "mean_distance_from_Zr_to_its_3_nearest_O_Å": [1.92, 1.92, 1.92]}, "(+2/+1)_above_the_valence_band_eV": [1.513, 1.479, 1.439], "(+1/0)_above_the_valence_band_eV": [2.178, 2.118, 2.047]}, "biaxial_strain_on_(0 0 1)": {"strain_%": [-2.0, -1.0, 0.0, 1.0, 2.0], "stress_GPa": [-1.82, -0.88, 0.0, 0.78, 1.53], "volume_change_per_unit_strain": 1.85, "band_gap_eV": [7.834, 7.768, 7.702, 7.633, 7.55], "rise_of_the_valence_top_beyond_its_mean_slope_meV": [-1, -1, 0, 4, 21], "charge_+2": {"change_in_formation_energy_meV": [205, 98, 0, -80, -112], "the_same_at_the_conduction_band_meV": [469, 229, 0, -218, -416], "mean_distance_from_Zr_to_its_2_nearest_O_Å": [1.892, 1.891, 1.89, 1.888, 1.885], "mean_distance_from_S_to_its_1_nearest_O_Å": [1.759, 1.76, 1.761, 1.762, 1.763]}, "charge_+1": {"change_in_formation_energy_meV": [200, 94, 0, -75, -112], "the_same_at_the_conduction_band_meV": [332, 160, 0, -145, -264], "mean_distance_from_S_to_its_1_nearest_Si_Å": [2.132, 2.136, 2.139, 2.143, 2.147], "mean_distance_from_Zr_to_its_3_nearest_O_Å": [1.914, 1.915, 1.915, 1.916, 1.916]}, "charge_0": {"change_in_formation_energy_meV": [348, 173, 0, -172, -333], "mean_distance_from_S_to_its_1_nearest_Si_Å": [2.05, 2.056, 2.061, 2.067, 2.071], "mean_distance_from_Zr_to_its_3_nearest_O_Å": [1.919, 1.919, 1.92, 1.921, 1.921]}, "(+2/+1)_above_the_valence_band_eV": [1.473, 1.475, 1.479, 1.483, 1.479], "(+1/0)_above_the_valence_band_eV": [2.266, 2.197, 2.118, 2.021, 1.897]}, "uniaxial_stress_along_[1 0 0]_unless_another_is_named": {"strain_%": [-1.0, 0.0, 1.0], "stress_GPa": [-0.8, 0.0, 0.8], "volume_change_per_unit_strain": 0.89, "band_gap_eV": [7.733, 7.702, 7.657], "rise_of_the_valence_top_beyond_its_mean_slope_meV": [0, 0, 13], "charge_+2": {"direction": ["[1 1 0]", null, "[1 0 0]"], "change_in_formation_energy_meV": [-31, 0, -136], "the_same_at_the_conduction_band_meV": [30, 0, -227], "mean_distance_from_Zr_to_its_2_nearest_O_Å": [1.89, 1.89, 1.89], "mean_distance_from_S_to_its_1_nearest_O_Å": [1.76, 1.761, 1.761]}, "charge_+1": {"direction": ["[1 0 0]", null, "[0 1 0]"], "change_in_formation_energy_meV": [-40, 0, -74], "the_same_at_the_conduction_band_meV": [-9, 0, -119], "mean_distance_from_S_to_its_1_nearest_Si_Å": [2.138, 2.139, 2.141], "mean_distance_from_Zr_to_its_3_nearest_O_Å": [1.917, 1.915, 1.916]}, "charge_0": {"direction": ["[1 0 0]", null, "[0 1 0]"], "change_in_formation_energy_meV": [12, 0, -121], "mean_distance_from_S_to_its_1_nearest_Si_Å": [2.059, 2.061, 2.065], "mean_distance_from_Zr_to_its_3_nearest_O_Å": [1.921, 1.92, 1.921]}, "(+2/+1)_above_the_valence_band_eV": [1.47, 1.479, 1.541], "(+1/0)_above_the_valence_band_eV": [2.17, 2.118, 2.07]}}, "run_times": ["HSE06 relaxation and search for lower states of the perfect supercell, in the DFT code (144 atoms): 24 s on one H200.", "HSE06 relaxation and search for lower states, in the DFT code, 3 runs (144 atoms): 26 to 34 s each on one H100.", "HSE06 relaxations and searches for lower states under strain of the perfect supercell, in the DFT code, 2 runs (144 atoms): 36 to 37 s each on one H100.", "HSE06 relaxations and searches for lower states under strain of the perfect supercell, in the DFT code, 3 runs (144 atoms): 38 to 68 s each on one H200.", "HSE06 relaxations and searches for lower states under strain, in the DFT code, 3 runs (144 atoms): 153 to 201 s each on one H100.", "DD-r²SCAN relaxation and search for lower states of the perfect supercell, in the DFT code (144 atoms): 47 s on one H200.", "DD-r²SCAN relaxation and search for lower states, in the DFT code, 3 runs (144 atoms): 41 to 60 s each on one H100.", "r²SCAN relaxation and search for lower states of the perfect supercell, in the DFT code (144 atoms): 97 s on 8 vCPUs (AMD EPYC).", "r²SCAN relaxation and search for lower states, in the DFT code, 3 runs (144 atoms): 160 to 311 s each on 8 vCPUs (AMD EPYC 9755)."]}